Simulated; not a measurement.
{"series": "Thermal ALD on CsCl-type RuSi(110) from Ru(acac)3", "what_changes": "the co-reactant", "about": "These values are gathered from the members' own records, and the series may have further members that aren't given here. A pair of members is compared in the methods that have both. The methods disagree on it if two put it in opposite orders, each by more than any stated margin, and it's otherwise too close to tell if one is within that margin. Signs are counted likewise. A percentage is null where the mean size is within the margin. Agreement between methods doesn't show that they're right.", "quantities": [{"quantity": "the lowest temperature at which the film grows, limited or not, in K", "methods_and_checks": ["Our own mean-field simulations of thermal ALD on one face of the film, every 25 °C from 50 to 650 °C, with rate constants from plane-wave DFT: rev-vdW-DF2's structures and vibrations, and each functional's single points. Doses are 10 Pa of the precursor for 2 s and 100 Pa of each co-reactant for 10 s. optB88-vdW is close kin to rev-vdW-DF2, and RPBE has no dispersion, which can give a molecule a false barrier to landing. The model has only the film's own surface and buries free carbon only where a quantity says so, so it can miss the decomposition that ends a real window. It assumes that by-products never return, so that an uphill cycle can run, that a dose of Si or B limits itself, and that just one layer of a compound film can react in a cycle, and mixes freely. It also assumes that H and a co-reactant's own species don't crowd the precursor's, though in DFT's layers they do. Many windows rest on that, so a note gives rev-vdW-DF2's value with shared crowding where it differs. Each cycle has its own list of steps, whose choice can change a carbon-bearing precursor's growth hundreds of times, and decide whether there is any. A full layer can jam, since a step's products need their whole size in it, which can give a false lack of growth. Growth can be very sensitive to those sizes: making one residue 7% smaller cut one cycle's a hundredfold, and giving fragments that differ only in H their own sizes, in place of one, moved some onsets by over 200 K, in several functionals alike. Growth counts as the film's where it's near its composition, the precursor doesn't go on depositing with its residues, and no one foreign solid stays favoured, with over one atom a nm² of its foreign elements on the face, through all the doses (in unlimited growth, the precursor's) of the last cycle, or of most of the last ones where they swing. One usually is after some dose, so a real film may be impure. Growth doesn't count as self-limited where a longer dose of the precursor, or of a co-reactant with Al or Zn, was found to raise the deposit steeply, to several layers. All four functionals put every checked deposition from a halide, a carbonyl or RuO4 too far uphill, by about half of its enthalpy's mean size, so a lack of growth, or etching, may be false even where they agree. This model missed our pass mark against published processes (70% of each outcome right, and temperatures within 50 K, better than guessing their median and 75% in order). So did an earlier version, whose cases guided its changes. It ran at its own doses, on flat faces, and is fitted to no case, but wasn't built blind to any. Growth counted, self-limited or not, at any temperature that the paper tried, unless one foreign solid stayed favoured. The figures are rev-vdW-DF2's. Its new cases are too few for a pass. Of 6 processes that grew the metal, it grew it in 3, but all of those are just old cases with one more dose. In 6 that grew an oxide or a nitride, it grew no metal, but nothing else either. For 7 precursors, its temperatures of decomposition were a mean 219 K from the published ones (42% of the absolute temperature; +162 K with its sign), or 120 K (23%; +40 K) if their carbon can become graphite, against 85 K for guessing their median. Many of the published ones are only upper bounds, and one is disputed. On the old cases, which are no test of the changes, it grew the metal in 19 of the 24 that did (RPBE in 4, and rev-vdW-DF2 in 2 if every adsorbate crowds every other), and wrongly in 3 of the 11 that didn't. It was off by 78 K (16%; +58 K) in 18 lowest reported temperatures of growth, against 47 K for guessing, and by 267 K (50%; +255 K) in 8 of decomposition, or 126 K (24%; +37 K) with graphite, against 86 K. Temperatures outside 50 to 650 °C count as those ends, and without graphite 9 of the 15 precursors didn't decompose below 650 °C. Most of the processes that grew the metal burn the ligands of Ru, Rh or Ir, and none confirms the model's growth from a chloride, or of a silicide or an aluminide. The model also missed our pass mark on published processes for Co, Cu, Ni, Pt, W and four nitrides, with no silicide or aluminide among them. They were listed beforehand, but the model was then changed after runs on closely related cycles, and a few weren't calculated. In rev-vdW-DF2 it grew the metal in 13 of 15 that did (7 if every adsorbate crowds every other, and 4 in RPBE), though two of those were only a Cu precursor's own decomposition. The count stayed at 13 until more of nitrogen's steps were added, which made it 14, but that came after these results had been seen, so the gain is no test. It grew the metal in just 2 of 12 more that had been set aside as poorer tests. It grew a conducting nitride in 2 of 10 that did, and only from 450 °C. Of 28 that gave an oxide, another nitride or nothing, it wrongly grew the conductor in 11 (4 with that crowding), and nothing in 14. With O₂ or O₃ as the only co-reactant, all 12 processes of Co, Cu, Ni and W really gave oxides, but it gave the metal in 7. It was off by a mean 122 K (23% of the absolute temperature; +89 K with its sign) in 11 lowest reported temperatures of growth, most of all on the nitrides, against 79 K for guessing their median. In 11 temperatures of decomposition, many only bounds and none on Cu or Ni, it was off by 264 K (51%; +264 K), or 135 K (26%; +84 K) with graphite, against 66 K. Those figures count as 650 °C the 2 that didn't grow below that, and the 7 that didn't decompose (1 with graphite)."], "members": [{"member": "Si2H6", "note": "None up to 923 K in rev-vdW-DF2, r²SCAN+rVV10, optB88-vdW and RPBE. The precursor's carbon has no sink in the model's main runs, so any that stays shuts the face, and limits the growth by assumption. A lack of deposition by the precursor alone, or a window's upper end, is therefore no sign that it's stable. In the other limit, if its carbon can also become graphite with no barrier, which may be too easy, the precursor alone still stops up to 650 °C in rev-vdW-DF2. Other residues, or fragments that don't reach bare C, can still shut the face, so that is no sign of stability either. Near or below the simulated amounts of O*, DFT's layers rebuild the face or react, so their saturation is unsure, and a real face may go on reacting."}, {"member": "Si3H8", "note": "None up to 923 K in rev-vdW-DF2, r²SCAN+rVV10, optB88-vdW and RPBE. The precursor's carbon has no sink in the model's main runs, so any that stays shuts the face, and limits the growth by assumption. A lack of deposition by the precursor alone, or a window's upper end, is therefore no sign that it's stable. In the other limit, if its carbon can also become graphite with no barrier, which may be too easy, the precursor alone still stops up to 650 °C in rev-vdW-DF2. Other residues, or fragments that don't reach bare C, can still shut the face, so that is no sign of stability either. Near or below the simulated amounts of O*, DFT's layers rebuild the face or react, so their saturation is unsure, and a real face may go on reacting."}, {"member": "SiCl4 and then H2", "note": "None up to 923 K in optB88-vdW and RPBE. At 400 °C rev-vdW-DF2 favours solid C after Ru(acac)3, by 1.03 eV an atom; and C after SiCl4, by 1.03 eV an atom. The model keeps such atoms on top, for another dose to remove, so a real film may be less pure, or that solid. At 400 and 475 °C in rev-vdW-DF2; 625 °C in r²SCAN+rVV10 the deposit's ratio of Si to Ru is over an eighth off 1, so some or all of it is another silicide or the metal, though it counts as RuSi. The precursor's carbon has no sink in the model's main runs, so any that stays shuts the face, and limits the growth by assumption. A lack of deposition by the precursor alone, or a window's upper end, is therefore no sign that it's stable. In the other limit, if its carbon can also become graphite with no barrier, which may be too easy, the precursor alone still stops up to 650 °C in rev-vdW-DF2. Other residues, or fragments that don't reach bare C, can still shut the face, so that is no sign of stability either. Near or below the simulated amounts of O*, DFT's layers rebuild the face or react, so their saturation is unsure, and a real face may go on reacting.", "rev-vdW-DF2": 673.0, "r²SCAN+rVV10": 773.0}, {"member": "SiH2Cl2", "note": "None up to 923 K in rev-vdW-DF2, r²SCAN+rVV10, optB88-vdW and RPBE. The precursor's carbon has no sink in the model's main runs, so any that stays shuts the face, and limits the growth by assumption. A lack of deposition by the precursor alone, or a window's upper end, is therefore no sign that it's stable. In the other limit, if its carbon can also become graphite with no barrier, which may be too easy, the precursor alone still stops up to 650 °C in rev-vdW-DF2. Other residues, or fragments that don't reach bare C, can still shut the face, so that is no sign of stability either. Near or below the simulated amounts of O*, DFT's layers rebuild the face or react, so their saturation is unsure, and a real face may go on reacting."}, {"member": "SiH2I2", "note": "None up to 923 K in rev-vdW-DF2, r²SCAN+rVV10, optB88-vdW and RPBE. The precursor's carbon has no sink in the model's main runs, so any that stays shuts the face, and limits the growth by assumption. A lack of deposition by the precursor alone, or a window's upper end, is therefore no sign that it's stable. In the other limit, if its carbon can also become graphite with no barrier, which may be too easy, the precursor alone still stops up to 650 °C in rev-vdW-DF2. Other residues, or fragments that don't reach bare C, can still shut the face, so that is no sign of stability either. Near or below the simulated amounts of O*, DFT's layers rebuild the face or react, so their saturation is unsure, and a real face may go on reacting."}, {"member": "SiH3CH3", "note": "None up to 923 K in rev-vdW-DF2, r²SCAN+rVV10, optB88-vdW and RPBE. The precursor's carbon has no sink in the model's main runs, so any that stays shuts the face, and limits the growth by assumption. A lack of deposition by the precursor alone, or a window's upper end, is therefore no sign that it's stable. In the other limit, if its carbon can also become graphite with no barrier, which may be too easy, the precursor alone still stops up to 650 °C in rev-vdW-DF2. Other residues, or fragments that don't reach bare C, can still shut the face, so that is no sign of stability either. Near or below the simulated amounts of O*, DFT's layers rebuild the face or react, so their saturation is unsure, and a real face may go on reacting."}, {"member": "SiH3Cl", "note": "None up to 923 K in rev-vdW-DF2, r²SCAN+rVV10, optB88-vdW and RPBE. The precursor's carbon has no sink in the model's main runs, so any that stays shuts the face, and limits the growth by assumption. A lack of deposition by the precursor alone, or a window's upper end, is therefore no sign that it's stable. In the other limit, if its carbon can also become graphite with no barrier, which may be too easy, the precursor alone still stops up to 650 °C in rev-vdW-DF2. Other residues, or fragments that don't reach bare C, can still shut the face, so that is no sign of stability either. Near or below the simulated amounts of O* and SiCl*, DFT's layers rebuild the face or react, so their saturation is unsure, and a real face may go on reacting."}, {"member": "SiH3N(CH3)2", "note": "None up to 923 K in rev-vdW-DF2, r²SCAN+rVV10, optB88-vdW and RPBE. The precursor's carbon has no sink in the model's main runs, so any that stays shuts the face, and limits the growth by assumption. A lack of deposition by the precursor alone, or a window's upper end, is therefore no sign that it's stable. In the other limit, if its carbon can also become graphite with no barrier, which may be too easy, the precursor alone still stops up to 650 °C in rev-vdW-DF2. Other residues, or fragments that don't reach bare C, can still shut the face, so that is no sign of stability either. Near or below the simulated amounts of O*, DFT's layers rebuild the face or react, so their saturation is unsure, and a real face may go on reacting."}, {"member": "SiH4", "note": "None up to 923 K in rev-vdW-DF2, r²SCAN+rVV10, optB88-vdW and RPBE. The precursor's carbon has no sink in the model's main runs, so any that stays shuts the face, and limits the growth by assumption. A lack of deposition by the precursor alone, or a window's upper end, is therefore no sign that it's stable. In the other limit, if its carbon can also become graphite with no barrier, which may be too easy, the precursor alone still stops up to 650 °C in rev-vdW-DF2. Other residues, or fragments that don't reach bare C, can still shut the face, so that is no sign of stability either. Near or below the simulated amounts of O*, DFT's layers rebuild the face or react, so their saturation is unsure, and a real face may go on reacting."}, {"member": "SiH4 and then H2", "note": "None up to 923 K in rev-vdW-DF2, r²SCAN+rVV10, optB88-vdW and RPBE. The precursor's carbon has no sink in the model's main runs, so any that stays shuts the face, and limits the growth by assumption. A lack of deposition by the precursor alone, or a window's upper end, is therefore no sign that it's stable. In the other limit, if its carbon can also become graphite with no barrier, which may be too easy, the precursor alone still stops up to 650 °C in rev-vdW-DF2. Other residues, or fragments that don't reach bare C, can still shut the face, so that is no sign of stability either. Near or below the simulated amounts of O*, DFT's layers rebuild the face or react, so their saturation is unsure, and a real face may go on reacting."}, {"member": "SiHCl3 and then H2", "note": "None up to 923 K in optB88-vdW and RPBE. The cycles already deposit from 648 K in rev-vdW-DF2 (solid SiO2) and 673 K in r²SCAN+rVV10 (solid SiO2), and only the favouring of that solid keeps this from counting. How much of it would form wasn't calculated. At 400 °C rev-vdW-DF2 favours solid C after Ru(acac)3, by 1.03 eV an atom; and SiO2 after SiHCl3, by 0.60 eV an atom. The model keeps such atoms on top, for another dose to remove, so a real film may be less pure, or that solid. At 400 and 550 to 650 °C in rev-vdW-DF2; 475 to 500 °C in r²SCAN+rVV10 the deposit's ratio of Si to Ru is over an eighth off 1, so some or all of it is another silicide or the metal, though it counts as RuSi. The precursor's carbon has no sink in the model's main runs, so any that stays shuts the face, and limits the growth by assumption. A lack of deposition by the precursor alone, or a window's upper end, is therefore no sign that it's stable. In the other limit, if its carbon can also become graphite with no barrier, which may be too easy, the precursor alone still stops up to 650 °C in rev-vdW-DF2. Other residues, or fragments that don't reach bare C, can still shut the face, so that is no sign of stability either. In rev-vdW-DF2 at 250 to 375 °C a dose converts or removes nearly all of the main solid in the one layer within reach, so with a deeper reach it might go on. Near or below the simulated amounts of O*, DFT's layers rebuild the face or react, so their saturation is unsure, and a real face may go on reacting.", "rev-vdW-DF2": 673.0, "r²SCAN+rVV10": 748.0}], "agreement": {"margin": 25.0, "r²SCAN+rVV10 against rev-vdW-DF2": {"on_each_member's_sign": {"agree": 2, "disagree": 0}, "on_each_pair's_order": {"agree": 0, "disagree": 0, "too_close_to_tell": 1}, "mean_difference": 87.5, "mean_absolute_difference_as_percent_of_the_mean_size": 13.0, "mean_absolute_difference_in_changes_between_members_as_percent_of_their_mean_size": null}}}, {"quantity": "the width of the film's window of self-limited growth up to 400 °C, in K (25 for each temperature in it)", "methods_and_checks": ["Our own mean-field simulations of thermal ALD on one face of the film, every 25 °C from 50 to 650 °C, with rate constants from plane-wave DFT: rev-vdW-DF2's structures and vibrations, and each functional's single points. Doses are 10 Pa of the precursor for 2 s and 100 Pa of each co-reactant for 10 s. optB88-vdW is close kin to rev-vdW-DF2, and RPBE has no dispersion, which can give a molecule a false barrier to landing. The model has only the film's own surface and buries free carbon only where a quantity says so, so it can miss the decomposition that ends a real window. It assumes that by-products never return, so that an uphill cycle can run, that a dose of Si or B limits itself, and that just one layer of a compound film can react in a cycle, and mixes freely. It also assumes that H and a co-reactant's own species don't crowd the precursor's, though in DFT's layers they do. Many windows rest on that, so a note gives rev-vdW-DF2's value with shared crowding where it differs. Each cycle has its own list of steps, whose choice can change a carbon-bearing precursor's growth hundreds of times, and decide whether there is any. A full layer can jam, since a step's products need their whole size in it, which can give a false lack of growth. Growth can be very sensitive to those sizes: making one residue 7% smaller cut one cycle's a hundredfold, and giving fragments that differ only in H their own sizes, in place of one, moved some onsets by over 200 K, in several functionals alike. Growth counts as the film's where it's near its composition, the precursor doesn't go on depositing with its residues, and no one foreign solid stays favoured, with over one atom a nm² of its foreign elements on the face, through all the doses (in unlimited growth, the precursor's) of the last cycle, or of most of the last ones where they swing. One usually is after some dose, so a real film may be impure. Growth doesn't count as self-limited where a longer dose of the precursor, or of a co-reactant with Al or Zn, was found to raise the deposit steeply, to several layers. All four functionals put every checked deposition from a halide, a carbonyl or RuO4 too far uphill, by about half of its enthalpy's mean size, so a lack of growth, or etching, may be false even where they agree. This model missed our pass mark against published processes (70% of each outcome right, and temperatures within 50 K, better than guessing their median and 75% in order). So did an earlier version, whose cases guided its changes. It ran at its own doses, on flat faces, and is fitted to no case, but wasn't built blind to any. Growth counted, self-limited or not, at any temperature that the paper tried, unless one foreign solid stayed favoured. The figures are rev-vdW-DF2's. Its new cases are too few for a pass. Of 6 processes that grew the metal, it grew it in 3, but all of those are just old cases with one more dose. In 6 that grew an oxide or a nitride, it grew no metal, but nothing else either. For 7 precursors, its temperatures of decomposition were a mean 219 K from the published ones (42% of the absolute temperature; +162 K with its sign), or 120 K (23%; +40 K) if their carbon can become graphite, against 85 K for guessing their median. Many of the published ones are only upper bounds, and one is disputed. On the old cases, which are no test of the changes, it grew the metal in 19 of the 24 that did (RPBE in 4, and rev-vdW-DF2 in 2 if every adsorbate crowds every other), and wrongly in 3 of the 11 that didn't. It was off by 78 K (16%; +58 K) in 18 lowest reported temperatures of growth, against 47 K for guessing, and by 267 K (50%; +255 K) in 8 of decomposition, or 126 K (24%; +37 K) with graphite, against 86 K. Temperatures outside 50 to 650 °C count as those ends, and without graphite 9 of the 15 precursors didn't decompose below 650 °C. Most of the processes that grew the metal burn the ligands of Ru, Rh or Ir, and none confirms the model's growth from a chloride, or of a silicide or an aluminide. The model also missed our pass mark on published processes for Co, Cu, Ni, Pt, W and four nitrides, with no silicide or aluminide among them. They were listed beforehand, but the model was then changed after runs on closely related cycles, and a few weren't calculated. In rev-vdW-DF2 it grew the metal in 13 of 15 that did (7 if every adsorbate crowds every other, and 4 in RPBE), though two of those were only a Cu precursor's own decomposition. The count stayed at 13 until more of nitrogen's steps were added, which made it 14, but that came after these results had been seen, so the gain is no test. It grew the metal in just 2 of 12 more that had been set aside as poorer tests. It grew a conducting nitride in 2 of 10 that did, and only from 450 °C. Of 28 that gave an oxide, another nitride or nothing, it wrongly grew the conductor in 11 (4 with that crowding), and nothing in 14. With O₂ or O₃ as the only co-reactant, all 12 processes of Co, Cu, Ni and W really gave oxides, but it gave the metal in 7. It was off by a mean 122 K (23% of the absolute temperature; +89 K with its sign) in 11 lowest reported temperatures of growth, most of all on the nitrides, against 79 K for guessing their median. In 11 temperatures of decomposition, many only bounds and none on Cu or Ni, it was off by 264 K (51%; +264 K), or 135 K (26%; +84 K) with graphite, against 66 K. Those figures count as 650 °C the 2 that didn't grow below that, and the 7 that didn't decompose (1 with graphite)."], "members": [{"member": "Si2H6", "note": "The precursor's carbon has no sink in the model's main runs, so any that stays shuts the face, and limits the growth by assumption. A lack of deposition by the precursor alone, or a window's upper end, is therefore no sign that it's stable. In the other limit, if its carbon can also become graphite with no barrier, which may be too easy, the precursor alone still stops up to 650 °C in rev-vdW-DF2. Other residues, or fragments that don't reach bare C, can still shut the face, so that is no sign of stability either. Near or below the simulated amounts of O*, DFT's layers rebuild the face or react, so their saturation is unsure, and a real face may go on reacting.", "rev-vdW-DF2": 0.0, "r²SCAN+rVV10": 0.0, "optB88-vdW": 0.0, "RPBE": 0.0}, {"member": "Si3H8", "note": "The precursor's carbon has no sink in the model's main runs, so any that stays shuts the face, and limits the growth by assumption. A lack of deposition by the precursor alone, or a window's upper end, is therefore no sign that it's stable. In the other limit, if its carbon can also become graphite with no barrier, which may be too easy, the precursor alone still stops up to 650 °C in rev-vdW-DF2. Other residues, or fragments that don't reach bare C, can still shut the face, so that is no sign of stability either. Near or below the simulated amounts of O*, DFT's layers rebuild the face or react, so their saturation is unsure, and a real face may go on reacting.", "rev-vdW-DF2": 0.0, "r²SCAN+rVV10": 0.0, "optB88-vdW": 0.0, "RPBE": 0.0}, {"member": "SiCl4 and then H2", "note": "At 400 °C rev-vdW-DF2 favours solid C after Ru(acac)3, by 1.03 eV an atom; and C after SiCl4, by 1.03 eV an atom. The model keeps such atoms on top, for another dose to remove, so a real film may be less pure, or that solid. At 400 and 475 °C in rev-vdW-DF2; 625 °C in r²SCAN+rVV10 the deposit's ratio of Si to Ru is over an eighth off 1, so some or all of it is another silicide or the metal, though it counts as RuSi. The precursor's carbon has no sink in the model's main runs, so any that stays shuts the face, and limits the growth by assumption. A lack of deposition by the precursor alone, or a window's upper end, is therefore no sign that it's stable. In the other limit, if its carbon can also become graphite with no barrier, which may be too easy, the precursor alone still stops up to 650 °C in rev-vdW-DF2. Other residues, or fragments that don't reach bare C, can still shut the face, so that is no sign of stability either. Near or below the simulated amounts of O*, DFT's layers rebuild the face or react, so their saturation is unsure, and a real face may go on reacting.", "rev-vdW-DF2": 25.0, "r²SCAN+rVV10": 0.0, "optB88-vdW": 0.0, "RPBE": 0.0}, {"member": "SiH2Cl2", "note": "The precursor's carbon has no sink in the model's main runs, so any that stays shuts the face, and limits the growth by assumption. A lack of deposition by the precursor alone, or a window's upper end, is therefore no sign that it's stable. In the other limit, if its carbon can also become graphite with no barrier, which may be too easy, the precursor alone still stops up to 650 °C in rev-vdW-DF2. Other residues, or fragments that don't reach bare C, can still shut the face, so that is no sign of stability either. Near or below the simulated amounts of O*, DFT's layers rebuild the face or react, so their saturation is unsure, and a real face may go on reacting.", "rev-vdW-DF2": 0.0, "r²SCAN+rVV10": 0.0, "optB88-vdW": 0.0, "RPBE": 0.0}, {"member": "SiH2I2", "note": "The precursor's carbon has no sink in the model's main runs, so any that stays shuts the face, and limits the growth by assumption. A lack of deposition by the precursor alone, or a window's upper end, is therefore no sign that it's stable. In the other limit, if its carbon can also become graphite with no barrier, which may be too easy, the precursor alone still stops up to 650 °C in rev-vdW-DF2. Other residues, or fragments that don't reach bare C, can still shut the face, so that is no sign of stability either. Near or below the simulated amounts of O*, DFT's layers rebuild the face or react, so their saturation is unsure, and a real face may go on reacting.", "rev-vdW-DF2": 0.0, "r²SCAN+rVV10": 0.0, "optB88-vdW": 0.0, "RPBE": 0.0}, {"member": "SiH3CH3", "note": "The precursor's carbon has no sink in the model's main runs, so any that stays shuts the face, and limits the growth by assumption. A lack of deposition by the precursor alone, or a window's upper end, is therefore no sign that it's stable. In the other limit, if its carbon can also become graphite with no barrier, which may be too easy, the precursor alone still stops up to 650 °C in rev-vdW-DF2. Other residues, or fragments that don't reach bare C, can still shut the face, so that is no sign of stability either. Near or below the simulated amounts of O*, DFT's layers rebuild the face or react, so their saturation is unsure, and a real face may go on reacting.", "rev-vdW-DF2": 0.0, "r²SCAN+rVV10": 0.0, "optB88-vdW": 0.0, "RPBE": 0.0}, {"member": "SiH3Cl", "note": "The precursor's carbon has no sink in the model's main runs, so any that stays shuts the face, and limits the growth by assumption. A lack of deposition by the precursor alone, or a window's upper end, is therefore no sign that it's stable. In the other limit, if its carbon can also become graphite with no barrier, which may be too easy, the precursor alone still stops up to 650 °C in rev-vdW-DF2. Other residues, or fragments that don't reach bare C, can still shut the face, so that is no sign of stability either. Near or below the simulated amounts of O* and SiCl*, DFT's layers rebuild the face or react, so their saturation is unsure, and a real face may go on reacting.", "rev-vdW-DF2": 0.0, "r²SCAN+rVV10": 0.0, "optB88-vdW": 0.0, "RPBE": 0.0}, {"member": "SiH3N(CH3)2", "note": "The precursor's carbon has no sink in the model's main runs, so any that stays shuts the face, and limits the growth by assumption. A lack of deposition by the precursor alone, or a window's upper end, is therefore no sign that it's stable. In the other limit, if its carbon can also become graphite with no barrier, which may be too easy, the precursor alone still stops up to 650 °C in rev-vdW-DF2. Other residues, or fragments that don't reach bare C, can still shut the face, so that is no sign of stability either. Near or below the simulated amounts of O*, DFT's layers rebuild the face or react, so their saturation is unsure, and a real face may go on reacting.", "rev-vdW-DF2": 0.0, "r²SCAN+rVV10": 0.0, "optB88-vdW": 0.0, "RPBE": 0.0}, {"member": "SiH4", "note": "The precursor's carbon has no sink in the model's main runs, so any that stays shuts the face, and limits the growth by assumption. A lack of deposition by the precursor alone, or a window's upper end, is therefore no sign that it's stable. In the other limit, if its carbon can also become graphite with no barrier, which may be too easy, the precursor alone still stops up to 650 °C in rev-vdW-DF2. Other residues, or fragments that don't reach bare C, can still shut the face, so that is no sign of stability either. Near or below the simulated amounts of O*, DFT's layers rebuild the face or react, so their saturation is unsure, and a real face may go on reacting.", "rev-vdW-DF2": 0.0, "r²SCAN+rVV10": 0.0, "optB88-vdW": 0.0, "RPBE": 0.0}, {"member": "SiH4 and then H2", "note": "The precursor's carbon has no sink in the model's main runs, so any that stays shuts the face, and limits the growth by assumption. A lack of deposition by the precursor alone, or a window's upper end, is therefore no sign that it's stable. In the other limit, if its carbon can also become graphite with no barrier, which may be too easy, the precursor alone still stops up to 650 °C in rev-vdW-DF2. Other residues, or fragments that don't reach bare C, can still shut the face, so that is no sign of stability either. Near or below the simulated amounts of O*, DFT's layers rebuild the face or react, so their saturation is unsure, and a real face may go on reacting.", "rev-vdW-DF2": 0.0, "r²SCAN+rVV10": 0.0, "optB88-vdW": 0.0, "RPBE": 0.0}, {"member": "SiHCl3 and then H2", "note": "At 400 °C rev-vdW-DF2 favours solid C after Ru(acac)3, by 1.03 eV an atom; and SiO2 after SiHCl3, by 0.60 eV an atom. The model keeps such atoms on top, for another dose to remove, so a real film may be less pure, or that solid. At 400 and 550 to 650 °C in rev-vdW-DF2; 475 to 500 °C in r²SCAN+rVV10 the deposit's ratio of Si to Ru is over an eighth off 1, so some or all of it is another silicide or the metal, though it counts as RuSi. The precursor's carbon has no sink in the model's main runs, so any that stays shuts the face, and limits the growth by assumption. A lack of deposition by the precursor alone, or a window's upper end, is therefore no sign that it's stable. In the other limit, if its carbon can also become graphite with no barrier, which may be too easy, the precursor alone still stops up to 650 °C in rev-vdW-DF2. Other residues, or fragments that don't reach bare C, can still shut the face, so that is no sign of stability either. In rev-vdW-DF2 at 250 to 375 °C a dose converts or removes nearly all of the main solid in the one layer within reach, so with a deeper reach it might go on. Near or below the simulated amounts of O*, DFT's layers rebuild the face or react, so their saturation is unsure, and a real face may go on reacting.", "rev-vdW-DF2": 25.0, "r²SCAN+rVV10": 0.0, "optB88-vdW": 0.0, "RPBE": 0.0}], "agreement": {"margin": 25.0, "all methods but RPBE": {"on_each_member's_sign": {"agree": 0, "disagree": 0, "too_close_to_tell": 11}, "on_each_pair's_order": {"agree": 0, "disagree": 0, "too_close_to_tell": 55}}, "all methods": {"on_each_member's_sign": {"agree": 0, "disagree": 0, "too_close_to_tell": 11}, "on_each_pair's_order": {"agree": 0, "disagree": 0, "too_close_to_tell": 55}}, "r²SCAN+rVV10 against rev-vdW-DF2": {"on_each_member's_sign": {"agree": 0, "disagree": 0, "too_close_to_tell": 11}, "on_each_pair's_order": {"agree": 0, "disagree": 0, "too_close_to_tell": 55}, "mean_difference": -4.55, "mean_absolute_difference_as_percent_of_the_mean_size": null, "mean_absolute_difference_in_changes_between_members_as_percent_of_their_mean_size": null}, "optB88-vdW against rev-vdW-DF2": {"on_each_member's_sign": {"agree": 0, "disagree": 0, "too_close_to_tell": 11}, "on_each_pair's_order": {"agree": 0, "disagree": 0, "too_close_to_tell": 55}, "mean_difference": -4.55, "mean_absolute_difference_as_percent_of_the_mean_size": null, "mean_absolute_difference_in_changes_between_members_as_percent_of_their_mean_size": null}, "RPBE against rev-vdW-DF2": {"on_each_member's_sign": {"agree": 0, "disagree": 0, "too_close_to_tell": 11}, "on_each_pair's_order": {"agree": 0, "disagree": 0, "too_close_to_tell": 55}, "mean_difference": -4.55, "mean_absolute_difference_as_percent_of_the_mean_size": null, "mean_absolute_difference_in_changes_between_members_as_percent_of_their_mean_size": null}}}]}